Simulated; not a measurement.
{"formula": "Fr2ReF7", "space_group": "C2/c", "property": "Bader charges", "method": {"name": "r²SCAN, with Bader's analysis of the density", "program": "our DFT code", "known_error": "In our tests on over 100 crystals, our DFT code's and VASP's mean charges of an element differed by 0.01 e in the median, and by about 0.3 e at most, in perchlorates, where our DFT code's match a calculation with all the electrons."}, "notes": ["A Bader charge is not an oxidation state: in a salt it's usually smaller, and in an alloy it also counts how the atoms share the space.", "Our own script averages the atoms' charges, and gives any maximum of the density on a bond between two like atoms of a non-metal or metalloid to those atoms.", "The values leave out spin–orbit coupling.", "The remaining notes are on the crystal's structure and ground state.", "Nearly all the compounds of Fr from which the hull is built are copies of like elements' compounds, so a missing competing phase is likelier than usual.", "With spin–orbit coupling a gap in r²SCAN is usually too narrow, so it needn't be nearer the real one than the gap without.", "The magnetic orders were compared without spin–orbit coupling, which is strong on Re, and can change which is lowest.", "r²SCAN can choose the wrong magnetic order, or give one to a crystal that really has none."], "caution": "The crystal's structure or ground state is in some doubt; see the notes after the results.", "structure": {"cell": {"a": 15.67, "b": 6.562, "c": 10.575, "beta": 134.1}, "sites": [["Fr", "8f", 0.1678, 0.0428, 0.2531], ["Re", "4e", 0, 0.526, 0.25], ["F", "4e", 0, 0.8235, 0.25], ["F", "8f", 0.0745, 0.3844, 0.9822], ["F", "8f", 0.0692, 0.2839, 0.402], ["F", "8f", 0.1532, 0.4661, 0.821]], "relaxed_in": "r²SCAN", "starting_structure": "a guess, made by putting other elements into another crystal's structure, with its cell estimated from like compounds, by learned potentials and a fit to DFT's volumes"}, "values": {"mean_charges_e": {"Fr": 0.96, "Re": 2.9, "F": -0.69}, "mean_basin_volumes_Å3": {"Fr": 39.4, "Re": 9.7, "F": 15.1}}, "ground_state": {"method": "r²SCAN", "program": "our DFT code", "energy_above_hull_meV_per_atom": 0, "magnetic_order": "ferromagnetic", "kind_of_order_is_decided_in_this_method": false}, "notes_on_the_results": {"notes": ["The remaining notes are on the crystal's structure and ground state.", "The magnetic order is undecided, since the lowest states are too close to rank with confidence.", "Without a U, the gap in r²SCAN of a compound with moments on an open d shell can be several times too narrow."]}, "run_times": {"this_property": ["Our DFT code, r²SCAN single point with Bader charges (20 atoms, 96 k-points, spin-polarised): 55 s on 16 vCPUs (Intel Xeon)."]}}